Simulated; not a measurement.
{"property": "how strain changes a point defect's energies", "host": "β-Ga2O3", "formula": "Ga2O3", "defect": "Ge on a site of Ga paired with Mg on a site of Ga", "symbol": "Ge_Ga–Mg_Ga", "method": "Plane-wave PAW DFT, in a supercell of 170 sites with one k-point away from Γ, Gaussian smearing of 0.01 eV and no symmetry, at 0 K and without vibrations, dispersion or spin–orbit coupling. Each charge starts from its own lowest site, structure and spin, which a search of many sites, rebonded shapes and random moves had found in r²SCAN and HSE06, without strain and with an older build. HSE06 relaxed the atoms to 0.005 eV/Å without strain, and to 0.01 at each strain of the series. DD-r²SCAN, r²SCAN and HSEsol each moved the atoms again, without strain. Each method has its own lattice and elastic constants, and its cutoff's middle is 510 eV in HSE06, 570 eV in DD-r²SCAN, 570 eV in r²SCAN and 570 eV in HSEsol. DD-r²SCAN is a dielectric-dependent global hybrid on r²SCAN, whose 26.5% of exact exchange is the inverse of r²SCAN's optical permittivity. G₀W₀ gives only the slope of the host's gap, on r²SCAN's orbitals and lattice and among 4×2×2 k-points, and warned that its gap or screening isn't converged. Each relaxed cell was searched for lower electronic states, with an open shell's net spin held. A strained one starts from the unstrained structure and magnetic order, so another form may come lower under strain. Dipoles come from the stress less the perfect supercell's, averaged over the defect's own symmetry. Charged formation energies have Kumagai and Oba's correction, with r²SCAN's static permittivity and its slope in the strain. Their dipoles take the band edge's own slope, in place of the program's estimated offset.", "known_error": "Against measurements, and as a share of their mean size, HSE06 missed the volumes of 12 dopants in Si, Ge, GaAs and diamond by 20% on average, the pressure shifts of 16 levels in Si, Ge, GaAs and InP by 19%, and the traceless dipoles of 6 defects in Si and diamond by 26%, with every clear sign right. Most of those levels' shifts are largely the band's own. No other host was checked, and so no oxide or nitride.", "definitions": "Strain and stress are positive in tension. The conventional cell's a lies along x and its b in the plane of x and y, and tensors are listed as xx, yy, zz, yz, xz and xy. The elastic dipole is minus the formation energy's slope in the strain, with the atoms' chemical potentials fixed. The relaxation volume is that energy's slope in the pressure, where 1 Å³ is 6.24 meV/GPa. It's the crystal's change of volume at a fixed number of sites. An atom's listed neighbours are only its nearest, and may leave out bonds that are over about a tenth longer. A charged defect's values depend on where its electrons go, and have the Fermi level tied to the valence band's top unless they name the conduction band. Where a strain splits either edge, dipoles and slopes take its mean, while the series takes the highest valence state and the lowest conduction one. Under biaxial strain the crystal is a film on the named plane with a free face, and under uniaxial stress a bar along the named direction with free sides, both by linear elasticity. The values hold only for the printed form and its copies under the host's symmetry. Any form on an unlike site or along an unlike bond wasn't strained, though it can lie close in energy and have slopes of the other sign.", "notes": ["All the methods share a supercell and k-point that needn't have the host's symmetry. Where an unpaired electron has nearly equal orbitals to choose from, that can pick one or turn the dipole.", "r²SCAN has no value for the charge +1, since its spin was shared out differently."], "host_crystal": {"space_group": "C2/m", "a_b_c_Å": {"HSE06": [12.279, 3.042, 5.808], "DD-r²SCAN": [12.163, 3.017, 5.77], "r²SCAN": [12.256, 3.04, 5.809], "HSEsol": [12.166, 3.019, 5.764]}, "β_in_HSE06_degrees": 103.8, "volume_per_atom_Å3": {"HSE06": 10.53, "DD-r²SCAN": 10.28, "r²SCAN": 10.51, "HSEsol": 10.28}, "bulk_modulus_GPa": {"HSE06": 181, "DD-r²SCAN": 197, "r²SCAN": 181, "HSEsol": 190}, "elastic_constants_in_HSE06_GPa": {"C11": 246, "C12": 127, "C13": 135, "C15": -19, "C22": 357, "C23": 81, "C25": 14, "C33": 358, "C35": 8, "C44": 52, "C46": 18, "C55": 76, "C66": 99}, "band_gap_eV": {"HSE06": 4.19, "DD-r²SCAN": 5.74, "r²SCAN": 3.02, "HSEsol": 4.31}, "gap_under_pressure_meV_per_GPa": {"HSE06": 46.3, "DD-r²SCAN": 44.7, "r²SCAN": 45.0, "HSEsol": 44.4, "G₀W₀": 53.8}, "dipole_to_add_per_unit_charge_for_the_conduction_band_in_HSE06_eV": [8.4, 7.8, 9.0, 0.0, -0.6, 0.0]}, "states": [{"charge": 1, "net_spin_μB": 1, "structure_in_HSE06": {"point_group_within_0.04_Å": "1", "in_words": "One Ge has 4 O at 1.73 to 1.77 Å, and lies on a site of Ga, which in the perfect crystal has 4 neighbours at a mean 1.84 Å. One Mg has 6 O at 1.99 to 2.11 Å, and lies on a site of Ga, which in the perfect crystal has 6 neighbours at a mean 2.00 Å. The largest moments, in μB, are 0.54 on O and 0.36 on O.", "nearest_atoms_Å": ["Ge 0.09 0.78 1.48", "Mg -0.10 -0.78 -1.48", "O -0.35 0.81 -0.19", "O -1.19 0.76 2.71", "O 1.04 -0.69 1.73", "O 1.04 2.23 1.79", "O -0.35 -2.33 -0.26", "O -2.00 -0.75 -2.17", "O 2.00 -0.75 -1.31", "O 0.11 0.83 -2.83", "O 0.10 -2.35 -2.87", "O 2.40 -0.76 -3.60"]}, "Bader_charges_and_volumes_in_HSE06": "Ge +2.51 e and 7.5 Å³; Mg +1.76 e and 4.5 Å³; the perfect host's Ga +2.01 e and 7.7 Å³; the perfect host's O -1.34 e and 12.4 Å³", "elastic_dipole_eV": {"HSE06": [6.8, 4.5, -1.5, 0.0, 1.1, 0.0], "DD-r²SCAN": [6.0, 5.0, 0.3, 0.0, 1.2, 0.0], "HSEsol": [6.9, 4.7, -1.3, 0.0, 0.9, 0.0]}, "relaxation_volume_Å3": {"HSE06": 3.4, "DD-r²SCAN": 3.4, "HSEsol": 3.5}, "relaxation_volume_with_the_Fermi_level_at_the_conduction_band_Å3": {"HSE06": 10.9, "DD-r²SCAN": 10.6, "HSEsol": 10.6}, "slopes_of_the_formation_energy": {"meV_per_%_of_biaxial_strain": {"(0 0 1)": {"HSE06": -123, "DD-r²SCAN": -110, "HSEsol": -125}}, "meV_per_%_of_strain_under_uniaxial_stress": {"[1 0 0]": {"HSE06": -63, "DD-r²SCAN": -49, "HSEsol": -62}}}}, {"charge": 0, "net_spin_μB": 0, "structure_in_HSE06": {"point_group_within_0.1_Å": "1", "in_words": "One Ge has 4 O at 1.73 to 1.78 Å, and lies on a site of Ga, which in the perfect crystal has 4 neighbours at a mean 1.84 Å. One Mg has 6 O at 1.99 to 2.13 Å, and lies on a site of Ga, which in the perfect crystal has 6 neighbours at a mean 2.00 Å.", "nearest_atoms_Å": ["Ge 0.05 0.78 1.47", "Mg -0.06 -0.78 -1.47", "O -0.43 0.83 -0.19", "O 0.99 -0.69 1.75", "O 1.01 2.23 1.78", "O -1.23 0.77 2.70", "O 1.90 -0.75 -1.09", "O -0.45 -2.34 -0.26", "O -2.01 -0.75 -2.18", "O 0.09 -2.35 -2.89", "O 0.09 0.84 -2.86"]}, "Bader_charges_and_volumes_in_HSE06": "Ge +2.51 e and 7.5 Å³; Mg +1.76 e and 4.5 Å³", "elastic_dipole_eV": {"HSE06": [2.5, 1.7, 1.4, 0.0, 0.9, 0.1], "DD-r²SCAN": [2.5, 1.9, 1.5, 0.1, 1.0, 0.1], "r²SCAN": [2.4, 1.7, 1.3, 0.0, 0.9, 0.1], "HSEsol": [2.4, 1.9, 1.5, 0.1, 0.9, 0.1]}, "relaxation_volume_Å3": {"HSE06": 1.8, "DD-r²SCAN": 1.7, "r²SCAN": 1.7, "HSEsol": 1.7}, "slopes_of_the_formation_energy": {"meV_per_%_of_biaxial_strain": {"(0 0 1)": {"HSE06": -35, "DD-r²SCAN": -37, "r²SCAN": -34, "HSEsol": -34}}, "meV_per_%_of_strain_under_uniaxial_stress": {"[1 0 0]": {"HSE06": -19, "DD-r²SCAN": -18, "r²SCAN": -18, "HSEsol": -17}}}}], "levels": [{"transition": "(+1/0)", "above_the_valence_band_eV": {"HSE06": 0.49, "DD-r²SCAN": 1.13, "HSEsol": 0.44}, "growth_of_its_distance_from_the_valence_band_meV_per_GPa": {"HSE06": -10, "DD-r²SCAN": -11, "HSEsol": -11}, "growth_of_its_distance_from_the_conduction_band_meV_per_GPa": {"HSE06": 57, "DD-r²SCAN": 55, "HSEsol": 55}}], "agreement_of_the_methods": "Each of the defect's volumes and slopes has 3 to 4 methods. Of the 9 that aren't close to zero, they agree on every sign, and their range is a median 5% of the largest size. They agree on the order of the charges' volumes.", "series_in_HSE06": {"hydrostatic_pressure": {"volume_change_%": [-1.5, 0.0, 1.5], "pressure_GPa": [2.8, 0.0, -2.63], "band_gap_eV": [4.316, 4.19, 4.065], "charge_+1": {"change_in_formation_energy_meV": [57, 0, -60], "the_same_at_the_conduction_band_meV": [183, 0, -185], "mean_distance_from_Ge_to_its_4_nearest_O_Å": [1.755, 1.759, 1.764], "mean_distance_from_Mg_to_its_6_nearest_O_Å": [2.053, 2.066, 2.08]}, "charge_0": {"change_in_formation_energy_meV": [28, 0, -32], "mean_distance_from_Ge_to_its_4_nearest_O_Å": [1.756, 1.76, 1.765], "mean_distance_from_Mg_to_its_6_nearest_O_Å": [2.059, 2.072, 2.085]}, "(+1/0)_above_the_valence_band_eV": [0.459, 0.489, 0.517]}, "biaxial_strain_on_(0 0 1)": {"strain_%": [-2.0, -1.0, 0.0, 1.0, 2.0], "stress_GPa": [-7.17, -3.62, 0.0, 3.62, 7.17], "volume_change_per_unit_strain": 1.39, "band_gap_eV": [4.386, 4.293, 4.19, 4.038, 3.861], "rise_of_the_valence_top_beyond_its_mean_slope_meV": [-2, -1, 0, 41, 98], "charge_+1": {"change_in_formation_energy_meV": [225, 119, 0, -87, -167], "the_same_at_the_conduction_band_meV": [421, 222, 0, -239, -496], "mean_distance_from_Ge_to_its_4_nearest_O_Å": [1.752, 1.756, 1.759, 1.763, 1.768], "mean_distance_from_Mg_to_its_6_nearest_O_Å": [2.041, 2.053, 2.066, 2.08, 2.095]}, "charge_0": {"change_in_formation_energy_meV": [62, 33, 0, -38, -81], "mean_distance_from_Ge_to_its_4_nearest_O_Å": [1.753, 1.757, 1.76, 1.764, 1.769], "mean_distance_from_Mg_to_its_6_nearest_O_Å": [2.047, 2.059, 2.072, 2.085, 2.098]}, "(+1/0)_above_the_valence_band_eV": [0.326, 0.403, 0.489, 0.538, 0.575]}, "uniaxial_stress_along_[1 0 0]": {"strain_%": [-1.0, 0.0, 1.0], "stress_GPa": [-1.6, 0.0, 1.59], "volume_change_per_unit_strain": 0.39, "band_gap_eV": [4.221, 4.19, 4.157], "charge_+1": {"change_in_formation_energy_meV": [62, 0, -62], "the_same_at_the_conduction_band_meV": [93, 0, -95], "mean_distance_from_Ge_to_its_4_nearest_O_Å": [1.759, 1.759, 1.76], "mean_distance_from_Mg_to_its_6_nearest_O_Å": [2.063, 2.066, 2.07]}, "charge_0": {"change_in_formation_energy_meV": [18, 0, -19], "mean_distance_from_Ge_to_its_4_nearest_O_Å": [1.76, 1.76, 1.761], "mean_distance_from_Mg_to_its_6_nearest_O_Å": [2.069, 2.072, 2.074]}, "(+1/0)_above_the_valence_band_eV": [0.445, 0.489, 0.532]}}, "run_times": ["HSE06 relaxation and search for lower states of the perfect supercell, in the DFT code (170 atoms): 29 s on one H200.", "HSE06 relaxation and search for lower states, in the DFT code, 2 runs (170 atoms): 30 to 39 s each on one H100.", "HSE06 relaxations and searches for lower states under strain of the perfect supercell, in the DFT code, 2 runs (170 atoms): 53 to 57 s each on one H200.", "HSE06 relaxations and searches for lower states under strain of the perfect supercell, in the DFT code (170 atoms): 91 s on one H100.", "HSE06 relaxations and searches for lower states under strain, in the DFT code, 2 runs (170 atoms): 201 to 223 s each on one H100.", "DD-r²SCAN relaxation and search for lower states of the perfect supercell, in the DFT code (170 atoms): 42 s on one H200.", "DD-r²SCAN relaxation and search for lower states, in the DFT code, 2 runs (170 atoms): 52 to 65 s each on one H100.", "r²SCAN relaxation and search for lower states of the perfect supercell, in the DFT code (170 atoms): 139 s on 8 vCPUs (AMD EPYC).", "r²SCAN relaxation and search for lower states, in the DFT code, 2 runs (170 atoms): 219 to 724 s each on 8 vCPUs (AMD EPYC 9755).", "HSEsol relaxation and search for lower states of the perfect supercell, in the DFT code (170 atoms): 41 s on one H100.", "HSEsol relaxation and search for lower states, in the DFT code, 2 runs (170 atoms): 45 to 48 s each on one H100."]}